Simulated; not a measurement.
{"material": "Ia-3 La₂O₃(110) on R-3m LiCoO₂(10-14)", "family": "junctions of semiconductors and insulators", "design": {"substrate": "LiCoO2", "film": "La2O3 Ia-3", "fit": 1}, "method": "One abrupt interface between two stoichiometric slabs in vacuum, at 0 K, with the film strained to the substrate. Indices are on the axes of each space group's standard setting. Each crystal was relaxed beforehand in r²SCAN+rVV10 in VASP. The learned potential PET-MAD ranked its faces and endings, and with D3 chose the arrangement, and but for magnetic metals and some other magnets set the film's thinning and inner displacements and each slab's far face, which DFT holds as they are. r²SCAN+rVV10 in our DFT code (PAW, 480 eV, dipole correction) relaxed up to 6 Å on each side of the interface, and the same atoms of each slab alone, for up to three pairs of endings. The values are those of the pair with the highest work of separation less the cost of its two cuts, which is the potential's less what the bare slabs gain in DFT. Band edges are those of the unstrained bulk crystals in HSE06, plus any spin–orbit shift from r²SCAN in VASP, lined up by the atoms' potentials in each slab's middle, and followed to the interface along any field there.", "check_against_measurements": {"summary": "The valence offsets were compared with published measurements on 103 pairs, whatever face was measured, and the conduction offsets on 40, many of them derived from measured gaps. They were 0.91 and 0.93 eV off (root mean square). Half of the valence offsets were within 0.38 eV, but 19 missed by over 1 eV, and the worst by 3.9 eV. Sorted afterwards, those with a face that is said to be made neutral by a partly filled plane, or with a warning of a field, did no better than predicting no change, and those with a gap of over 6 eV were about 1.2 eV off. The work and the dipole are unchecked. About a fifth of the library was added after this comparison: most of its magnets, ordered alloys and semimetals, every crystal of over 24 atoms, and those with Pr, Nd or a noble gas.", "properties": {"valence offset": {"bar": "missed, with a mean error in a change of 0.92 eV, against a bar of 0.35 and 1.76 for predicting no change", "least_change_taken_as_resolved": "0.95 eV"}, "conduction offset": {"bar": "missed, with a mean error in a change of 0.70 eV, against a bar of 0.35 and 1.42 for predicting no change", "least_change_taken_as_resolved": "0.95 eV"}}}, "known_limit": "Our DFT code often warns that a k-mesh, which is shifted off Γ, lacks the crystal's symmetry. For 107 bulk crystals with that warning, the HSE06 gaps were within 0.1 eV of VASP's. Its effect on the slabs is untested.", "warnings": ["LiCoO₂ is taken to have no magnetic order, and so has no spin here, whether or not r²SCAN would give it a moment.", "Only those faces of La₂O₃ that have small cells were tried, so it may have one of lower energy.", "Nothing tests how far the two crystals would react in time, or whether this interface could be grown. Other faces, endings or oxygen contents can give very different values."], "substrate": {"formula": "LiCoO2", "space_group": "R-3m", "lattice_lengths_A": [2.803, 2.803, 13.86], "face": "(10-14)", "cells_in_the_ending": 1, "outer_planes_before_relaxing": "LiCoO₂, LiCoO₂ at 2.1 Å", "on_the_relaxed_bare_face": "each element's outermost atom lies at a depth of 0.0 Å for O, 0.0 Å for Li and 0.1 Å for Co", "hse06_gap_eV": 4.25, "r2scan_rvv10_gap_without_spin_orbit_coupling_eV": 1.92, "spin_orbit_coupling_included": false, "bare_ionisation_energy_eV": 6.38, "bare_electron_affinity_eV": 2.13}, "film": {"formula": "La2O3", "space_group": "Ia-3", "lattice_lengths_A": [11.335, 11.335, 11.335], "face": "(110)", "cells_in_the_ending": 1, "outer_planes_before_relaxing": "La₃O₄, LaO₂ at 0.4 Å, LaO₃ at 2.0 Å, La₃O₃ at 2.4 Å", "on_the_relaxed_bare_face": "each element's outermost atom lies at a depth of 0.0 Å for O and 0.1 Å for La", "note": "The lattice lengths are the unstrained crystal's, and the bare levels the strained film's.", "hse06_gap_eV": 4.91, "r2scan_rvv10_gap_without_spin_orbit_coupling_eV": 3.78, "spin_orbit_coupling_included": true, "bare_ionisation_energy_eV": 5.1, "bare_electron_affinity_eV": 0.19}, "fit": "1 cell of La₂O₃(110) on 6 of LiCoO₂(10-14), with [1-11] along [5-61-1], in 94.9 Å² and 316 atoms; the film is strained by +4.9% and −0.5% in the plane and −1.8% along its normal", "values": {"valence_offset_eV": -0.42, "conduction_offset_eV": 0.24, "work_of_separation_J_per_m2": 1.12, "shortest_distance_across_A": 1.94, "interface_dipole_eV": -1.7, "alignment": "straddling (type I), with the lower conduction edge in LiCoO₂ and the higher valence edge in LiCoO₂"}, "standard_errors": {"work_of_separation_J_per_m2": 0.02, "valence_offset_eV": 0.09, "conduction_offset_eV": 0.09, "interface_dipole_eV": 0.15, "shortest_distance_across_A": 0.01}, "definitions": {"valence_offset_eV": "The film's valence edge less the substrate's.", "conduction_offset_eV": "The film's conduction edge less the substrate's.", "work_of_separation_J_per_m2": "The energy to part the interface into two relaxed slabs, with the film still strained.", "shortest_distance_across_A": "The shortest distance between an atom of the substrate and one of the film.", "interface_dipole_eV": "How far joining raises the film's levels against the substrate's, from where a common vacuum level puts them.", "standard_errors": "Rough allowances for tied endings, a field in a slab, charge in r²SCAN's bands or a semimetal's gap on the k-mesh. They aren't statistical, and leave out the method's own error."}, "search": ["the learned potential PET-MAD, with D3's dispersion, relaxed 32 placings of 2 pairs of endings, and has a work of separation of 1.13 J/m² for this one", "LiCoO₂ ends, before relaxing and in one cell of its face, in LiCoO₂, LiCoO₂ at 2.1 Å", "La₂O₃ ends, before relaxing and in one cell of its face, in La₃O₄, LaO₂ at 0.4 Å, LaO₃ at 2.0 Å, La₃O₃ at 2.4 Å"], "other_endings": ["in the same DFT with La₂O₃ ending in LaO₃, La₃O₃ at 0.4 Å, La₃O₄ at 2.2 Å, LaO₂ at 2.5 Å, which ranks 0.04 J/m² behind: valence offset −0.24 eV, conduction offset +0.42 eV, dipole −1.40 eV and work of separation 1.07 J/m², with a bare ionisation energy of 5.22 eV for La₂O₃ and O–Co nearest across (its joined cell's furthest atom, of O, moved 0.66 Å)", "another pair of endings ties with the first, in this ranking or in the potential's alone, so its values could have come first"], "bonding": "shortest distance across 1.94 Å (O–Co, the film's atom first); contacts within 1.17 times their covalent radii and 0.7 Å of both atoms' shortest: O–Co 4.2 per nm² at 1.94–2.06 Å, La–O 6.3 per nm² at 2.31–2.71 Å, La–Co 2.1 per nm² at 2.75–2.88 Å, La–Li 3.2 per nm² at 2.96–3.11 Å", "structure": {"cell_A": [[8.409, 5.641, 0.0], [-8.409, 5.641, 0.0], [0.0, 0.0, 50.4]], "symbols": "O Li Co O O Li Co O O Li Co O O Li Co O O Li Co O O Li Co O O Li Co O O Li Co O O Li Co O O Li Co O O Li Co O O Li Co O O Li Co O O Li Co O O Li Co O O Li Co O O Li Co O O Li Co O O Li Co O O Li Co O O Li Co O O Li Co O O Li Co O O Li Co O O Li Co O O Li Co O O Li Co O O Li Co O O Li Co O O Li Co O O Li Co O O Li Co O O Li Co O O Li Co O O Li Co O O Li Co O O Li Co O O Li Co O O Li Co O O Li Co O O Li Co O O Li Co O O Li Co O O Li Co O O Li Co O O Li Co O O Li Co O O Li Co O O Li Co O O Li Co O O Li Co O O Li Co O O Li Co O O Li Co O O La O O La La O O La O La O O O La La O O O La O La O O La La O O La O La O O O La La O O O La O La O O La La O O La O La O O O La La O O O La O La O O La La O O La O La O O O La La O O O La O La O O La La O O La O La O O O La La O O O La", "substrate_atoms": 216, "positions_from_the_learned_potential_A": [[-4.2, 7.35, 7.19], [-5.61, 5.85, 7.19], [2.8, 2.95, 7.3], [4.21, 4.27, 7.31], [2.8, 3.08, 9.12], [-4.21, 7.14, 9.2], [4.2, 4.37, 9.23], [-2.8, 5.65, 9.32], [4.2, 4.44, 11.16], [2.8, 2.92, 11.23], [-5.61, 5.75, 11.23], [-4.2, 7.05, 11.31], [-5.61, 5.84, 13.14], [4.2, 4.32, 13.22], [-4.2, 7.14, 13.22], [-2.8, 8.44, 13.3], [-4.2, 7.23, 15.13], [-5.61, 5.71, 15.21], [2.8, 2.89, 15.21], [4.2, 4.19, 15.29], [2.8, 2.98, 17.12], [-4.2, 7.1, 17.2], [4.2, 4.28, 17.2], [5.61, 5.58, 17.27], [4.21, 4.36, 19.11], [2.81, 2.84, 19.19], [-5.6, 5.67, 19.2], [-4.21, 6.98, 19.32], [-5.61, 5.75, 21.11], [4.22, 4.18, 21.29], [-4.21, 7.04, 21.27], [-2.81, 8.33, 21.38], [-4.22, 7.09, 23.21], [-5.74, 5.6, 23.08], [2.74, 2.79, 23.35], [4.24, 4.08, 23.33], [-1.4, 7.35, 7.19], [-2.8, 5.85, 7.19], [-2.8, 8.59, 7.3], [-1.4, 9.91, 7.31], [-2.8, 8.72, 9.12], [-1.4, 7.14, 9.2], [-1.4, 10.01, 9.23], [0.0, 5.65, 9.32], [-1.4, 10.09, 11.16], [-2.8, 8.57, 11.23], [-2.8, 5.75, 11.23], [-1.4, 7.05, 11.31], [-2.8, 5.84, 13.14], [-1.4, 9.96, 13.22], [-1.4, 7.14, 13.22], [-0.0, 8.44, 13.3], [-1.4, 7.23, 15.13], [-2.8, 5.71, 15.21], [-2.8, 8.53, 15.21], [-1.4, 9.83, 15.29], [-2.8, 8.62, 17.12], [-1.4, 7.1, 17.2], [-1.4, 9.92, 17.2], [-0.0, 11.22, 17.27], [-1.4, 10.01, 19.11], [-2.82, 8.47, 19.19], [-2.81, 5.67, 19.19], [-1.41, 6.97, 19.24], [-2.81, 5.75, 21.1], [-1.44, 9.82, 21.2], [-1.41, 7.04, 21.16], [-0.0, 8.31, 21.18], [-1.37, 7.05, 23.06], [-2.76, 5.54, 23.06], [-2.73, 8.34, 23.33], [-1.34, 9.67, 23.24], [1.4, 1.71, 7.19], [0.0, 0.21, 7.19], [0.0, 2.95, 7.3], [1.4, 4.27, 7.31], [0.0, 3.08, 9.12], [1.4, 1.5, 9.2], [1.4, 4.37, 9.23], [-5.61, 5.65, 9.32], [1.4, 4.44, 11.16], [0.0, 2.92, 11.23], [0.0, 0.1, 11.23], [1.4, 1.4, 11.31], [0.0, 0.2, 13.14], [1.4, 4.32, 13.22], [1.4, 1.5, 13.22], [2.8, 2.8, 13.3], [1.4, 1.59, 15.13], [0.0, 0.07, 15.21], [0.0, 2.89, 15.21], [1.4, 4.19, 15.29], [0.0, 2.98, 17.12], [1.4, 1.46, 17.2], [1.4, 4.28, 17.2], [2.8, 5.58, 17.27], [1.41, 4.37, 19.1], [-0.0, 2.84, 19.14], [0.0, 0.03, 19.17], [1.42, 1.32, 19.25], [0.0, 0.13, 21.06], [1.44, 4.21, 21.19], [1.41, 1.42, 21.16], [2.82, 2.7, 21.4], [1.37, 1.48, 23.08], [-0.0, 11.24, 22.92], [0.01, 2.76, 23.0], [1.34, 4.1, 23.22], [1.4, 7.35, 7.19], [0.0, 5.85, 7.19], [0.0, 8.59, 7.3], [1.4, 9.91, 7.31], [0.0, 8.72, 9.12], [1.4, 7.14, 9.2], [1.4, 10.01, 9.23], [2.8, 5.65, 9.32], [1.4, 10.09, 11.16], [0.0, 8.57, 11.23], [0.0, 5.75, 11.23], [1.4, 7.05, 11.31], [0.0, 5.84, 13.14], [1.4, 9.96, 13.22], [1.4, 7.14, 13.22], [2.8, 8.44, 13.3], [1.4, 7.23, 15.13], [0.0, 5.71, 15.21], [0.0, 8.53, 15.21], [1.4, 9.83, 15.29], [0.0, 8.62, 17.12], [1.4, 7.1, 17.2], [1.4, 9.92, 17.2], [-5.61, 5.58, 17.27], [1.41, 10.01, 19.11], [-0.0, 8.48, 19.15], [0.0, 5.67, 19.17], [1.42, 6.96, 19.24], [0.0, 5.75, 21.04], [1.44, 9.82, 21.2], [1.42, 7.04, 21.15], [2.81, 8.33, 21.35], [1.39, 7.06, 23.05], [0.01, 5.58, 22.91], [0.01, 8.34, 23.05], [1.33, 9.68, 23.21], [4.21, 7.35, 7.19], [2.8, 5.85, 7.19], [2.8, 8.59, 7.3], [-4.2, 4.27, 7.31], [2.8, 8.72, 9.12], [4.2, 7.14, 9.2], [-4.2, 4.37, 9.23], [5.61, 5.65, 9.32], [-4.2, 4.44, 11.16], [2.8, 8.57, 11.23], [2.8, 5.75, 11.23], [4.2, 7.05, 11.31], [2.8, 5.84, 13.14], [-4.2, 4.32, 13.22], [4.2, 7.14, 13.22], [-2.8, 2.8, 13.3], [4.2, 7.23, 15.13], [2.8, 5.71, 15.21], [2.8, 8.53, 15.21], [-4.2, 4.19, 15.29], [2.8, 8.62, 17.12], [4.2, 7.1, 17.2], [-4.2, 4.28, 17.2], [-2.8, 5.58, 17.27], [-4.21, 4.36, 19.11], [2.82, 8.48, 19.2], [2.81, 5.67, 19.19], [4.21, 6.97, 19.31], [2.81, 5.75, 21.1], [-4.23, 4.18, 21.29], [4.21, 7.05, 21.26], [-2.81, 2.7, 21.37], [4.22, 7.12, 23.2], [2.77, 5.58, 23.07], [2.75, 8.38, 23.31], [-4.24, 4.09, 23.32], [-1.4, 1.71, 7.19], [5.61, 5.85, 7.19], [-2.8, 2.95, 7.3], [-1.4, 4.27, 7.31], [-2.8, 3.08, 9.12], [-1.4, 1.5, 9.2], [-1.4, 4.37, 9.23], [0.0, 0.01, 9.32], [-1.4, 4.44, 11.16], [-2.8, 2.92, 11.23], [5.61, 5.75, 11.23], [-1.4, 1.4, 11.31], [5.61, 5.84, 13.14], [-1.4, 4.32, 13.22], [-1.4, 1.5, 13.22], [-0.0, 2.8, 13.3], [-1.4, 1.59, 15.13], [5.61, 5.71, 15.21], [-2.8, 2.89, 15.21], [-1.4, 4.19, 15.29], [-2.8, 2.98, 17.12], [-1.4, 1.46, 17.2], [-1.4, 4.28, 17.2], [-0.0, 5.58, 17.27], [-1.41, 4.37, 19.1], [-2.83, 2.84, 19.2], [5.6, 5.66, 19.2], [-1.42, 1.32, 19.25], [5.62, 5.75, 21.11], [-1.44, 4.2, 21.17], [-1.41, 1.42, 21.16], [0.0, 2.69, 21.13], [-1.37, 1.49, 23.08], [5.72, 5.62, 23.1], [-2.75, 2.83, 23.33], [-1.33, 4.11, 23.18], [-4.44, 3.04, 43.21], [-1.78, 7.33, 43.13], [0.03, 8.78, 43.14], [-0.18, 2.35, 42.95], [2.07, 7.38, 42.95], [2.02, 1.71, 42.94], [-4.14, 6.5, 42.85], [3.88, 5.87, 42.67], [5.85, 7.35, 42.78], [-0.14, 5.92, 42.62], [-4.49, 4.58, 41.45], [2.23, 3.23, 41.29], [-2.16, 8.46, 41.22], [-6.64, 5.9, 41.23], [-0.08, 9.86, 41.11], [-0.13, 4.08, 41.19], [6.46, 5.82, 41.04], [2.07, 8.49, 40.97], [-2.44, 3.23, 41.01], [4.39, 4.49, 40.92], [-0.22, 5.79, 39.4], [2.31, 1.69, 39.29], [-4.14, 5.75, 39.33], [3.98, 6.17, 39.21], [-2.2, 1.63, 39.12], [-2.17, 7.27, 39.12], [0.05, 2.72, 39.05], [-0.23, 8.8, 38.94], [1.73, 7.23, 38.95], [4.22, 3.08, 38.86], [-0.35, 4.44, 37.39], [6.45, 5.63, 37.33], [-6.46, 6.09, 37.32], [-2.49, 3.06, 37.22], [-4.29, 4.74, 37.19], [4.12, 4.8, 37.18], [2.31, 8.71, 37.15], [-2.14, 6.08, 37.04], [1.78, 5.64, 37.04], [0.18, 10.09, 36.98], [4.0, 3.08, 35.5], [-1.92, 1.59, 35.42], [0.06, 3.15, 35.41], [-0.23, 8.37, 35.32], [2.01, 1.62, 35.21], [2.01, 7.27, 35.22], [4.25, 6.15, 35.11], [-4.44, 5.73, 35.02], [-2.46, 7.29, 35.01], [0.02, 0.16, 34.93], [3.85, 4.43, 33.45], [2.24, 8.89, 33.39], [-2.25, 2.79, 33.39], [1.71, 5.82, 33.28], [-0.09, 4.14, 33.24], [-0.1, 9.72, 33.25], [-1.89, 5.81, 33.21], [2.07, 2.8, 33.11], [-2.42, 8.88, 33.1], [-4.03, 4.44, 33.04], [-0.21, 0.16, 31.56], [2.28, 7.3, 31.48], [4.27, 5.73, 31.47], [-4.43, 6.15, 31.38], [-2.19, 7.26, 31.28], [-2.19, 1.62, 31.28], [0.04, 8.37, 31.18], [-0.24, 3.15, 31.08], [1.75, 1.58, 31.08], [-4.18, 3.08, 30.99], [-0.36, 10.07, 29.48], [-1.9, 5.63, 29.47], [1.91, 6.08, 29.49], [-2.49, 8.67, 29.32], [4.11, 4.7, 29.38], [-4.3, 4.8, 29.33], [2.32, 3.07, 29.34], [6.27, 6.07, 29.25], [-6.62, 5.6, 29.24], [0.22, 4.44, 29.14], [-4.43, 3.08, 27.7], [-1.89, 7.14, 27.47], [0.05, 8.66, 27.56], [-0.17, 2.72, 27.42], [2.05, 7.24, 27.27], [2.07, 1.55, 27.32], [-4.1, 6.19, 27.36], [3.9, 5.7, 27.28], [5.94, 7.25, 27.16], [0.05, 5.68, 26.94], [-4.52, 4.4, 25.68], [2.39, 2.97, 25.38], [-2.38, 8.15, 25.32], [-6.65, 5.46, 25.94], [-0.05, 9.85, 25.51], [-0.05, 3.96, 25.48], [6.51, 5.44, 25.97], [2.44, 8.24, 25.21], [-2.44, 3.09, 25.29], [4.49, 4.16, 25.61]], "relaxed_positions_A": [[-4.2, 7.35, 7.19], [-5.61, 5.85, 7.19], [2.8, 2.95, 7.3], [4.21, 4.27, 7.31], [2.8, 3.08, 9.12], [-4.21, 7.14, 9.2], [4.2, 4.37, 9.23], [-2.8, 5.65, 9.32], [4.2, 4.44, 11.16], [2.8, 2.92, 11.23], [-5.61, 5.75, 11.23], [-4.2, 7.05, 11.31], [-5.61, 5.84, 13.14], [4.2, 4.32, 13.22], [-4.2, 7.14, 13.22], [-2.8, 8.44, 13.3], [-4.2, 7.23, 15.13], [-5.61, 5.71, 15.21], [2.8, 2.89, 15.21], [4.2, 4.19, 15.29], [2.8, 2.98, 17.12], [-4.2, 7.1, 17.2], [4.2, 4.28, 17.2], [5.61, 5.58, 17.27], [4.21, 4.37, 19.11], [2.82, 2.85, 19.19], [-5.6, 5.68, 19.2], [-4.21, 6.98, 19.31], [-5.62, 5.77, 21.11], [4.23, 4.21, 21.29], [-4.21, 7.06, 21.26], [-2.82, 8.34, 21.36], [-4.22, 7.12, 23.2], [-5.73, 5.61, 23.1], [2.74, 2.81, 23.33], [4.23, 4.1, 23.34], [-1.4, 7.35, 7.19], [-2.8, 5.85, 7.19], [-2.8, 8.59, 7.3], [-1.4, 9.91, 7.31], [-2.8, 8.72, 9.12], [-1.4, 7.14, 9.2], [-1.4, 10.01, 9.23], [0.0, 5.65, 9.32], [-1.4, 10.09, 11.16], [-2.8, 8.57, 11.23], [-2.8, 5.75, 11.23], [-1.4, 7.05, 11.31], [-2.8, 5.84, 13.14], [-1.4, 9.96, 13.22], [-1.4, 7.14, 13.22], [0.0, 8.44, 13.3], [-1.4, 7.23, 15.13], [-2.8, 5.71, 15.21], [-2.8, 8.53, 15.21], [-1.4, 9.83, 15.29], [-2.8, 8.62, 17.12], [-1.4, 7.1, 17.2], [-1.4, 9.92, 17.2], [0.0, 11.22, 17.27], [-1.4, 10.02, 19.11], [-2.82, 8.49, 19.19], [-2.81, 5.68, 19.19], [-1.41, 6.98, 19.24], [-2.81, 5.76, 21.1], [-1.45, 9.86, 21.2], [-1.41, 7.06, 21.15], [-0.0, 8.33, 21.21], [-1.37, 7.07, 23.04], [-2.77, 5.57, 23.07], [-2.73, 8.36, 23.32], [-1.33, 9.67, 23.21], [1.4, 1.71, 7.19], [0.0, 0.21, 7.19], [0.0, 2.95, 7.3], [1.4, 4.27, 7.31], [0.0, 3.08, 9.12], [1.4, 1.5, 9.2], [1.4, 4.37, 9.23], [-5.61, 5.65, 9.32], [1.4, 4.44, 11.16], [0.0, 2.92, 11.23], [0.0, 0.1, 11.23], [1.4, 1.4, 11.31], [0.0, 0.2, 13.14], [1.4, 4.32, 13.22], [1.4, 1.5, 13.22], [2.8, 2.8, 13.3], [1.4, 1.59, 15.13], [0.0, 0.07, 15.21], [0.0, 2.89, 15.21], [1.4, 4.19, 15.29], [0.0, 2.98, 17.12], [1.4, 1.46, 17.2], [1.4, 4.28, 17.2], [2.8, 5.58, 17.27], [1.41, 4.38, 19.1], [-0.0, 2.86, 19.13], [0.0, 0.04, 19.18], [1.41, 1.34, 19.26], [0.0, 0.14, 21.06], [1.46, 4.24, 21.18], [1.41, 1.44, 21.17], [2.82, 2.72, 21.37], [1.37, 1.5, 23.07], [0.01, 11.25, 22.94], [0.0, 2.79, 23.02], [1.34, 4.11, 23.19], [1.4, 7.35, 7.19], [0.0, 5.85, 7.19], [0.0, 8.59, 7.3], [1.4, 9.91, 7.31], [0.0, 8.72, 9.12], [1.4, 7.14, 9.2], [1.4, 10.01, 9.23], [2.8, 5.65, 9.32], [1.4, 10.09, 11.16], [0.0, 8.57, 11.23], [0.0, 5.75, 11.23], [1.4, 7.05, 11.31], [0.0, 5.84, 13.14], [1.4, 9.96, 13.22], [1.4, 7.14, 13.22], [2.8, 8.44, 13.3], [1.4, 7.23, 15.13], [0.0, 5.71, 15.21], [0.0, 8.53, 15.21], [1.4, 9.83, 15.29], [0.0, 8.62, 17.12], [1.4, 7.1, 17.2], [1.4, 9.92, 17.2], [-5.61, 5.58, 17.27], [1.4, 10.02, 19.11], [-0.0, 8.49, 19.14], [0.0, 5.68, 19.16], [1.41, 6.98, 19.24], [0.0, 5.77, 21.03], [1.44, 9.85, 21.18], [1.42, 7.06, 21.14], [2.82, 8.35, 21.32], [1.39, 7.08, 23.03], [0.01, 5.6, 22.91], [0.01, 8.36, 23.03], [1.32, 9.69, 23.2], [4.21, 7.35, 7.19], [2.8, 5.85, 7.19], [2.8, 8.59, 7.3], [-4.2, 4.27, 7.31], [2.8, 8.72, 9.12], [4.2, 7.14, 9.2], [-4.2, 4.37, 9.23], [5.61, 5.65, 9.32], [-4.2, 4.44, 11.16], [2.8, 8.57, 11.23], [2.8, 5.75, 11.23], [4.2, 7.05, 11.31], [2.8, 5.84, 13.14], [-4.2, 4.32, 13.22], [4.2, 7.14, 13.22], [-2.8, 2.8, 13.3], [4.2, 7.23, 15.13], [2.8, 5.71, 15.21], [2.8, 8.53, 15.21], [-4.2, 4.19, 15.29], [2.8, 8.62, 17.12], [4.2, 7.1, 17.2], [-4.2, 4.28, 17.2], [-2.8, 5.58, 17.27], [-4.21, 4.38, 19.11], [2.82, 8.49, 19.2], [2.82, 5.67, 19.19], [4.21, 6.98, 19.3], [2.81, 5.76, 21.1], [-4.23, 4.2, 21.28], [4.21, 7.07, 21.25], [-2.81, 2.72, 21.35], [4.22, 7.14, 23.18], [2.77, 5.61, 23.08], [2.74, 8.39, 23.29], [-4.24, 4.11, 23.31], [-1.4, 1.71, 7.19], [5.61, 5.85, 7.19], [-2.8, 2.95, 7.3], [-1.4, 4.27, 7.31], [-2.8, 3.08, 9.12], [-1.4, 1.5, 9.2], [-1.4, 4.37, 9.23], [0.0, 0.01, 9.32], [-1.4, 4.44, 11.16], [-2.8, 2.92, 11.23], [5.61, 5.75, 11.23], [-1.4, 1.4, 11.31], [5.61, 5.84, 13.14], [-1.4, 4.32, 13.22], [-1.4, 1.5, 13.22], [0.0, 2.8, 13.3], [-1.4, 1.59, 15.13], [5.61, 5.71, 15.21], [-2.8, 2.89, 15.21], [-1.4, 4.19, 15.29], [-2.8, 2.98, 17.12], [-1.4, 1.46, 17.2], [-1.4, 4.28, 17.2], [0.0, 5.58, 17.27], [-1.41, 4.38, 19.1], [-2.83, 2.85, 19.2], [5.6, 5.67, 19.2], [-1.41, 1.34, 19.26], [5.62, 5.77, 21.11], [-1.45, 4.24, 21.16], [-1.41, 1.44, 21.17], [0.0, 2.71, 21.2], [-1.37, 1.51, 23.08], [5.72, 5.65, 23.17], [-2.75, 2.85, 23.31], [-1.32, 4.12, 23.16], [-4.45, 3.04, 43.25], [-1.79, 7.33, 43.17], [0.02, 8.78, 43.18], [-0.19, 2.35, 42.99], [2.06, 7.38, 42.99], [2.01, 1.72, 42.97], [-4.15, 6.5, 42.89], [3.87, 5.88, 42.71], [5.84, 7.35, 42.82], [-0.15, 5.92, 42.66], [-4.5, 4.58, 41.49], [2.22, 3.23, 41.33], [-2.17, 8.46, 41.26], [-6.65, 5.9, 41.26], [-0.09, 9.86, 41.15], [-0.14, 4.08, 41.22], [6.45, 5.82, 41.08], [2.06, 8.49, 41.01], [-2.45, 3.23, 41.04], [4.38, 4.49, 40.96], [-0.23, 5.79, 39.43], [2.3, 1.69, 39.33], [-4.15, 5.76, 39.36], [3.97, 6.17, 39.25], [-2.21, 1.63, 39.16], [-2.18, 7.27, 39.16], [0.04, 2.72, 39.09], [-0.24, 8.8, 38.98], [1.72, 7.23, 38.98], [4.21, 3.08, 38.89], [-0.36, 4.44, 37.42], [6.44, 5.63, 37.36], [-6.47, 6.09, 37.36], [-2.5, 3.06, 37.26], [-4.3, 4.74, 37.22], [4.11, 4.8, 37.22], [2.3, 8.71, 37.19], [-2.15, 6.08, 37.08], [1.77, 5.64, 37.07], [0.17, 10.09, 37.02], [3.99, 3.08, 35.54], [-1.93, 1.59, 35.45], [0.05, 3.15, 35.45], [-0.24, 8.37, 35.36], [2.0, 1.62, 35.25], [2.0, 7.27, 35.25], [4.24, 6.15, 35.15], [-4.45, 5.73, 35.06], [-2.47, 7.29, 35.05], [0.01, 0.16, 34.97], [3.84, 4.43, 33.49], [2.23, 8.89, 33.43], [-2.26, 2.79, 33.42], [1.7, 5.82, 33.32], [-0.1, 4.14, 33.28], [-0.11, 9.73, 33.28], [-1.9, 5.81, 33.25], [2.06, 2.8, 33.15], [-2.43, 8.89, 33.14], [-4.04, 4.44, 33.08], [-0.22, 0.16, 31.6], [2.27, 7.3, 31.52], [4.26, 5.73, 31.51], [-4.44, 6.15, 31.42], [-2.2, 7.26, 31.32], [-2.2, 1.62, 31.32], [0.03, 8.37, 31.21], [-0.25, 3.15, 31.12], [1.74, 1.58, 31.12], [-4.19, 3.08, 31.03], [-0.37, 10.07, 29.53], [-1.92, 5.64, 29.46], [1.9, 6.08, 29.49], [-2.51, 8.67, 29.32], [4.1, 4.72, 29.42], [-4.31, 4.8, 29.37], [2.3, 3.06, 29.33], [6.26, 6.08, 29.25], [-6.62, 5.61, 29.25], [0.21, 4.42, 29.16], [-4.43, 3.07, 27.7], [-1.91, 7.14, 27.52], [0.04, 8.66, 27.58], [-0.19, 2.72, 27.41], [2.05, 7.24, 27.3], [2.05, 1.53, 27.33], [-4.12, 6.2, 27.35], [3.89, 5.7, 27.28], [5.92, 7.23, 27.15], [0.04, 5.68, 26.94], [-4.55, 4.38, 25.7], [2.35, 2.97, 25.35], [-2.34, 8.16, 25.3], [-6.7, 5.44, 25.94], [-0.08, 9.81, 25.52], [-0.08, 3.98, 25.49], [6.47, 5.43, 25.89], [2.41, 8.23, 25.2], [-2.44, 3.11, 25.27], [4.45, 4.11, 25.64]], "largest_force_eV_per_A": 0.043}, "run_times": ["structure search with the learned potential PET-MAD and D3 (316 atoms): 782 s on 16 vCPUs (Intel Xeon).", "r²SCAN+rVV10 potentials and edges of a bulk crystal in our DFT code, 2 runs (4 to 40 atoms): 6 to 14 s each on 16 vCPUs (AMD EPYC).", "HSE06 band edges of a bulk crystal in our DFT code (4 atoms): 6 s on 16 vCPUs (AMD EPYC).", "HSE06 band edges of a bulk crystal in our DFT code (40 atoms): 18 s on 60 vCPUs (AMD EPYC).", "r²SCAN+rVV10 relaxation of a slab in our DFT code, 5 runs (100 to 316 atoms): 126 to 2,396 s each on 16 vCPUs (Intel Xeon).", "r²SCAN+rVV10 single point of a slab in our DFT code, 5 runs (100 to 316 atoms): 64 to 606 s each on 16 vCPUs (Intel Xeon)."]}